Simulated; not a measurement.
{"title": "In (adatom) + Al (top layer) → In (top layer) + Al (adatom), on AlN(10-10)", "sort": "incorporation of an adatom", "process": "epitaxy on AlN from the vapour, or its doping, pretreatment or contamination", "equation": "In (adatom) + Al (top layer) → In (top layer) + Al (adatom)", "surface": "AlN(10-10): the unreconstructed m-plane. It is clean.", "series": [{"series": "incorporation of an adatom, as the crystal changes (dopant: In; its sublattice: cation sites; face: (10-10); cover: none)", "what_changes": "the crystal", "here": "AlN"}, {"series": "incorporation of an adatom, as the dopant changes (its sublattice: cation sites; crystal: AlN; face: (10-10); cover: none)", "what_changes": "the dopant", "here": "In"}, {"series": "incorporation of an adatom, as the face changes (dopant: In; its sublattice: cation sites; crystal: AlN; cover: none)", "what_changes": "the face", "here": "(10-10)"}], "method": {"slab": "The slab has 6 atomic layers, and was built at the bulk's r²SCAN+rVV10 lattice constants. Its lowest two layers are held, as is the underside's ending of H. The top's reconstruction and cover were chosen, and weren't tested against others. For this record DFT relaxed all but the 48 held atoms of the slab's 113 (Al₄₈InN₄₈H₁₆), in a periodic cell of 12.42 by 9.95 Å at 90° (1.23 nm²) that is 22.5 Å high.", "dft": "Plane-wave PAW DFT in our DFT code, with a cutoff of 510 eV (around which the plane waves fade out), a 2×2 mesh of k-points shifted from Γ by 0.5 and 0.5 of a step, Gaussian smearing of 0.02 eV and a dipole correction. Structures were converged on r²SCAN+rVV10's own forces, to 0.03 eV/Å unless a doubt says otherwise, by our optimiser, in which a learned potential only chooses the next point. Each energy is then a single point with a search for lower electronic states, magnetic ones included. The values in HSE06-D3(BJ), rev-vdW-DF2, RPBE and ωB97M-V are such single points on r²SCAN+rVV10's structures, and not those methods' own minima or saddles. RPBE has no dispersion term, so can put a state that dispersion binds, as it does a large adsorbed molecule, far too high.", "search": "Where a state's sites or forms were searched, that was done with the potential PET-MAD (PET-MAD-S 1.6, learned from r²SCAN without spin), with D3(BJ) added. DFT relaxed the lowest few, and its lowest is given, passing over any that were seen to have split or swapped atoms. A lower form may exist."}, "known_errors": ["This sort of energy hasn't been checked against measurements.", "On our structures, mostly of non-metals, VASP's single points repeated 133 of r²SCAN+rVV10's barriers to 0.008 eV on average (1% of their mean size), and 159 reaction energies to 0.012 eV (1%). A finer k-mesh moved such values by under 0.01 eV on average (under 1%), and by 0.17 eV at most.", "Energies are electronic ones, extrapolated to no smearing, with no zero-point, thermal or entropy terms and no spin–orbit coupling. They hold for this slab and coverage, and the slab's size wasn't varied for this case."], "values": [{"quantity": "incorporation energy", "definition": "The change in energy as an adatom of In and one Al atom of the top layer swap roles, which is negative where that is favoured. Each adatom is in the lowest place that was found near the site, other than those in which it enters the lattice, which can be lower. The displaced atom is kept out of the dopant's own bonds, where it can lie lower. No path between the two was calculated.", "eV": {"r²SCAN+rVV10": 2.21, "HSE06-D3(BJ)": 2.28, "rev-vdW-DF2": 2.17, "RPBE": 2.25, "ωB97M-V": 2.23}, "agreement": "The slab's 4 methods with dispersion agree on the sign, and span 0.11 eV, or 5% of r²SCAN+rVV10's value. RPBE, without dispersion, has the same sign as r²SCAN+rVV10."}], "notes": ["HSE06-D3(BJ)'s values are less sure, since the program warned of the state “In as an adatom” (dispersion reference change)."], "states": {"about": "All of these are r²SCAN+rVV10's, unless a key names another method. An atom's number is its place in the cell, and a bonded neighbour is any atom within about 1.3 times the sum of the covalent radii, which at a saddle can be a mere contact. Atoms' moments are Hirshfeld's. A slab's gap and edges are those of the whole thin slab at its k-points, surface states and underside included, so they aren't the material's own. Those points omit Γ, so they can overstate even the slab's gap, and serve only to compare states. The dipole is the whole cell's, and is positive where its positive end is on top.", "each": [{"state": "In as an adatom", "formula": "Al₄₈InN₄₈H₁₆", "forms_relaxed_by_dft": 2, "bonded_neighbours_Å": {"In113": "N6 2.32, Al10 3.04, Al26 3.33, Al27 3.34", "Al2": "N6 1.79, N22 1.82, N23 1.82"}, "bader_charges_e": {"In113": 0.26, "Al2": 2.44}, "moments_muB": {"cell": 1.0, "In113": 0.48, "Al10": 0.26}, "gap_eV": {"r²SCAN+rVV10": 1.39, "HSE06-D3(BJ)": 1.65}, "band_edges_from_the_vacuum_eV": {"r²SCAN+rVV10": {"highest_filled": -4.26, "lowest_empty": -2.86}, "HSE06-D3(BJ)": {"highest_filled": -4.36, "lowest_empty": -2.71}}, "dipole_e_Å": 0.89, "positions_Å": "Al2 4.66 2.53 13.52; N6 4.66 4.31 13.74; Al10 4.66 7.54 13.77; N22 3.10 1.85 12.87; N23 6.21 1.85 12.87; Al26 3.09 4.94 12.91; Al27 6.22 4.94 12.91; In113 4.65 5.31 15.83"}, {"state": "In in the top layer, and the Al atom that it displaced as an adatom nearby", "formula": "Al₄₈InN₄₈H₁₆", "forms_relaxed_by_dft": 8, "bonded_neighbours_Å": {"Al113": "N14 1.86, In2 2.82, Al18 3.00, Al19 3.01", "In2": "N6 2.15, N23 2.28, N22 2.28, Al113 2.82"}, "bader_charges_e": {"Al113": 0.97, "In2": 0.91}, "moments_muB": {"cell": 1.0, "Al113": 0.53, "In2": 0.21}, "gap_eV": {"r²SCAN+rVV10": 1.32, "HSE06-D3(BJ)": 1.62}, "band_edges_from_the_vacuum_eV": {"r²SCAN+rVV10": {"highest_filled": -4.66, "lowest_empty": -3.34}, "HSE06-D3(BJ)": {"highest_filled": -4.8, "lowest_empty": -3.18}}, "dipole_e_Å": 1.0, "positions_Å": "In2 4.66 2.65 14.30; N6 4.66 4.75 13.83; N14 4.66 -0.77 13.82; Al18 3.07 -0.05 12.91; Al19 6.24 -0.05 12.91; N22 3.07 1.83 12.88; N23 6.24 1.83 12.88; Al113 4.65 0.08 15.47"}]}, "run_times": ["relaxations with the learned potential PET-MAD and D3(BJ), 2 runs (113 atoms): 136 to 169 s each on 8 vCPUs (AMD EPYC, Intel Xeon).", "r²SCAN+rVV10 relaxation in our DFT code, with the learned potential PET-MAD choosing the steps, 10 runs (113 atoms): 132 to 588 s each on 16 vCPUs (AMD EPYC, Intel Xeon).", "r²SCAN+rVV10 single point in our DFT code, with a search for lower electronic states, 10 runs (113 atoms): 76 to 447 s each on 16 vCPUs (AMD EPYC, Intel Xeon).", "rev-vdW-DF2 single point in our DFT code, with a search for lower electronic states, 2 runs (113 atoms): 93 to 157 s each on 16 vCPUs (AMD EPYC, Intel Xeon).", "RPBE single point in our DFT code, with a search for lower electronic states, 2 runs (113 atoms): 90 to 263 s each on 16 vCPUs (AMD EPYC).", "HSE06-D3(BJ) single point in our DFT code, with a search for lower electronic states (113 atoms): 16 s on one H200.", "ωB97M-V single point in our DFT code, with a search for lower electronic states (113 atoms): 40 s on one H200.", "HSE06-D3(BJ) single point in our DFT code, with a search for lower electronic states (113 atoms): 17 s on one H100.", "ωB97M-V single point in our DFT code, with a search for lower electronic states (113 atoms): 52 s on one H100."]}